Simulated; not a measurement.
{"formula": "Zn(HF)2(AsF6)2", "space_group": "P-1", "property": "Bader charges", "method": {"name": "r²SCAN+rVV10, with Bader's analysis of the density", "program": "our DFT code", "known_error": "In our tests on over 100 crystals, our DFT code's and VASP's mean charges of an element differed by 0.01 e in the median, and by about 0.3 e at most, in perchlorates, where our DFT code's match a calculation with all the electrons."}, "notes": ["Sites are numbered by element in the order of the structure's list, and are given only where an element's atoms differ by 0.05 e or more.", "A Bader charge is not an oxidation state: in a salt it's usually smaller, and in an alloy it also counts how the atoms share the space.", "Our own script averages the atoms' charges, and gives any maximum of the density on a bond between two like atoms of a non-metal or metalloid to those atoms.", "The remaining notes are on the crystal's structure and ground state.", "The gap of a halide in r²SCAN+rVV10 is typically 25 to 35% too narrow, by our tests."], "structure": {"cell": {"a": 4.603, "b": 6.621, "c": 7.446, "alpha": 88.03, "beta": 86.88, "gamma": 77.85}, "sites": [["Zn", "1a", 0, 0, 0], ["As", "2i", 0.4049, 0.2722, 0.2766], ["H", "2i", 0.0256, 0.3546, 0.8371], ["F", "2i", 0.1562, 0.3052, 0.4541], ["F", "2i", 0.126, 0.211, 0.8317], ["F", "2i", 0.1394, 0.4253, 0.137], ["F", "2i", 0.2608, 0.0581, 0.2038], ["F", "2i", 0.355, 0.7734, 0.9266], ["F", "2i", 0.327, 0.8904, 0.6112], ["F", "2i", 0.4575, 0.5132, 0.6898]], "relaxed_in": "r²SCAN+rVV10", "starting_structure": "a guess, made by putting other elements into another crystal's structure, and relaxing or resizing it with learned potentials"}, "values": {"mean_charges_e": {"Zn": 1.57, "As": 3.26, "H": 0.77, "F": -0.69}, "charges_of_unlike_sites_e": {"F1": -0.65, "F2": -0.74, "F3": -0.7, "F4": -0.7, "F5": -0.71, "F6": -0.65, "F7": -0.67}, "mean_basin_volumes_Å3": {"Zn": 8.6, "As": 5.1, "H": 0.9, "F": 14.1}}, "ground_state": {"method": "r²SCAN+rVV10", "program": "our DFT code", "energy_above_hull_meV_per_atom": 6, "magnetic_order": "none"}, "run_times": {"this_property": ["Our DFT code, r²SCAN+rVV10 single point with Bader charges (19 atoms, 192 k-points): 25 s on 16 vCPUs (Intel Xeon)."]}}